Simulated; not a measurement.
{"material": "C2/m BiSe₂(10-1) on P-3m1 CaMg₂Sb₂(0001)", "family": "junctions of semiconductors and insulators", "design": {"substrate": "CaMg2Sb2", "film": "BiSe2", "fit": 1}, "method": "One abrupt interface between two stoichiometric slabs in vacuum, at 0 K, with the film strained to the substrate. Indices are on the axes of each space group's standard setting. Each crystal was relaxed beforehand in r²SCAN+rVV10 in VASP. The learned potential PET-MAD ranked its faces and endings, and with D3 chose the arrangement, and but for magnetic metals and some other magnets set the film's thinning and inner displacements and each slab's far face, which DFT holds as they are. r²SCAN+rVV10 in our DFT code (PAW, 480 eV, dipole correction) relaxed up to 6 Å on each side of the interface, and the same atoms of each slab alone, for up to three pairs of endings. The values are those of the pair with the highest work of separation less the cost of its two cuts, which is the potential's less what the bare slabs gain in DFT. That pair's bare film is then compared, by its shape, with a table, made once beforehand, of the substrates that this library's calculations relaxed for the same cut of its face. Here the most like of them lies clearly above the lowest in a cell that tiles this one, of those with no more paired anions. So the film is also started from that lowest slab, strained to fit, and relaxed and run in the same way as the search's. It ends 0.07 J/m² lower, so the work of separation, the film's bare levels and the dipole are that film's. The field that carries the film's band edges to the interface in the joined cell is still fitted with the search's own film. Band edges are those of the unstrained bulk crystals in HSE06, plus any spin–orbit shift, lined up by the atoms' potentials in each slab's middle, and followed to the interface along any field there. The spin–orbit shifts of BiSe₂ are HSE06's own, on that build. They're how far the whole zone's edges move, against the mean potential, when the coupling is turned on. The spin–orbit shifts of CaMg₂Sb₂ are from r²SCAN in VASP.", "check_against_measurements": {"summary": "The valence offsets were compared with published measurements on 103 pairs, whatever face was measured, and the conduction offsets on 40, many of them derived from measured gaps. They were 0.91 and 0.93 eV off (root mean square). Half of the valence offsets were within 0.38 eV, but 19 missed by over 1 eV, and the worst by 3.9 eV. Sorted afterwards, those with a face that is said to be made neutral by a partly filled plane, or with a warning of a field, did no better than predicting no change, and those with a gap of over 6 eV were about 1.2 eV off. The work and the dipole are unchecked. About a fifth of the library was added after this comparison: most of its magnets, ordered alloys and semimetals, every crystal of over 24 atoms, and those with Pr, Nd or a noble gas.", "properties": {"valence offset": {"bar": "missed, with a mean error in a change of 0.92 eV, against a bar of 0.35 and 1.76 for predicting no change", "least_change_taken_as_resolved": "0.95 eV"}, "conduction offset": {"bar": "missed, with a mean error in a change of 0.70 eV, against a bar of 0.35 and 1.42 for predicting no change", "least_change_taken_as_resolved": "0.95 eV"}}}, "known_limit": "Our DFT code often warns that a k-mesh, which is shifted off Γ, lacks the crystal's symmetry. For 107 bulk crystals with that warning, the HSE06 gaps were within 0.1 eV of VASP's. Its effect on the slabs is untested.", "warnings": ["Nothing tests how far the two crystals would react in time, or whether this interface could be grown. Other faces, endings or oxygen contents can give very different values."], "caution": "Some of these results are doubtful; see the notes after them.", "substrate": {"formula": "CaMg2Sb2", "space_group": "P-3m1", "lattice_lengths_A": [4.652, 4.652, 7.538], "face": "(0001)", "cells_in_the_ending": 1, "outer_planes_before_relaxing": "Mg, Sb at 0.9 Å, Ca at 2.8 Å", "on_the_relaxed_bare_face": "each element's outermost atom lies at a depth of 0.0 Å for Mg, 0.6 Å for Sb and 2.6 Å for Ca", "hse06_gap_eV": 1.17, "r2scan_rvv10_gap_without_spin_orbit_coupling_eV": 1.15, "spin_orbit_coupling_included": true, "bare_ionisation_energy_eV": 3.88, "bare_electron_affinity_eV": 2.7}, "film": {"formula": "BiSe2", "space_group": "C2/m", "lattice_lengths_A": [16.756, 4.162, 12.138], "face": "(10-1)", "cells_in_the_ending": 1, "outer_planes_before_relaxing": "Bi, Se at 0.4 Å, Se at 1.0 Å, BiSe at 1.4 Å", "on_the_relaxed_bare_face": "each element's outermost atom lies at a depth of 0.0 Å for Se and 1.4 Å for Bi", "note": "The lattice lengths are the unstrained crystal's, and the bare levels the strained film's.", "hse06_gap_eV": 0.7, "r2scan_rvv10_gap_without_spin_orbit_coupling_eV": 1.05, "spin_orbit_coupling_included": true, "bare_ionisation_energy_eV": 5.82, "bare_electron_affinity_eV": 5.11}, "fit": "2 cells of BiSe₂(10-1) on 6 of CaMg₂Sb₂(0001), with [010] along [1-100], in 112.4 Å² and 186 atoms; the film is strained by +3.7% and −3.2% in the plane and +0.1% along its normal", "values": {"valence_offset_eV": null, "conduction_offset_eV": null, "work_of_separation_J_per_m2": 0.63, "shortest_distance_across_A": 2.55, "interface_dipole_eV": null, "alignment": null}, "standard_errors": {}, "definitions": {"valence_offset_eV": "The film's valence edge less the substrate's.", "conduction_offset_eV": "The film's conduction edge less the substrate's.", "work_of_separation_J_per_m2": "The energy to part the interface into two relaxed slabs, with the film still strained.", "shortest_distance_across_A": "The shortest distance between an atom of the substrate and one of the film.", "interface_dipole_eV": "How far joining raises the film's levels against the substrate's, from where a common vacuum level puts them."}, "search": ["the learned potential PET-MAD, with D3's dispersion, relaxed 32 placings, and has a work of separation of 0.79 J/m² for this one, against its own bare slabs", "CaMg₂Sb₂ ends, before relaxing and in one cell of its face, in Mg, Sb at 0.9 Å, Ca at 2.8 Å", "BiSe₂ ends, before relaxing and in one cell of its face, in Bi, Se at 0.4 Å, Se at 1.0 Å, BiSe at 1.4 Å"], "other_endings": [], "bonding": "shortest distance across 2.55 Å (Se–Mg, the film's atom first); contacts within 1.17 times their covalent radii and 0.7 Å of both atoms' shortest: Se–Mg 4.4 per nm² at 2.55–2.97 Å, Bi–Mg 0.9 per nm² at 3.12 Å, Bi–Sb 0.9 per nm² at 3.25 Å", "structure": {"cell_A": [[0.0, 8.057, 0.0], [-13.955, 0.0, 0.0], [0.0, 0.0, 60.48]], "symbols": "Mg Sb Ca Sb Mg Mg Sb Ca Sb Mg Mg Sb Ca Sb Mg Mg Sb Ca Sb Mg Mg Sb Ca Sb Mg Mg Sb Ca Sb Mg Mg Sb Ca Sb Mg Mg Sb Ca Sb Mg Mg Sb Ca Sb Mg Mg Sb Ca Sb Mg Mg Sb Ca Sb Mg Mg Sb Ca Sb Mg Mg Sb Ca Sb Mg Mg Sb Ca Sb Mg Mg Sb Ca Sb Mg Mg Sb Ca Sb Mg Mg Sb Ca Sb Mg Mg Sb Ca Sb Mg Bi Se Se Bi Se Se Se Se Bi Se Se Bi Bi Se Se Bi Se Se Se Se Bi Se Se Bi Bi Se Se Bi Se Se Se Se Bi Se Se Bi Bi Se Se Bi Se Se Se Se Bi Se Se Bi Bi Se Se Bi Se Se Se Se Bi Se Se Bi Bi Se Se Bi Se Se Se Se Bi Se Se Bi Bi Se Se Bi Se Se Se Se Bi Se Se Bi Bi Se Se Bi Se Se Se Se Bi Se Se Bi", "substrate_atoms": 90, "positions_from_the_learned_potential_A": [[-6.98, 1.35, 7.44], [-9.3, 2.69, 8.04], [-9.3, 0.0, 9.99], [-6.98, 1.34, 11.82], [-9.3, 2.69, 12.75], [-6.98, 1.34, 14.72], [-9.3, 2.69, 15.65], [-9.3, 0.0, 17.5], [-6.98, 1.34, 19.36], [-9.3, 2.69, 20.28], [-6.98, 1.34, 22.26], [-9.3, 2.7, 23.18], [-9.27, 8.06, 25.01], [-7.05, 1.4, 27.08], [-9.54, 2.7, 27.47], [-9.31, 5.38, 7.44], [-11.63, 6.72, 8.04], [-11.63, 4.03, 9.99], [-9.3, 5.37, 11.82], [-11.63, 6.71, 12.75], [-9.3, 5.37, 14.72], [-11.63, 6.71, 15.65], [-11.63, 4.03, 17.5], [-9.3, 5.37, 19.36], [-11.63, 6.71, 20.28], [-9.3, 5.37, 22.26], [-11.63, 6.72, 23.15], [-11.71, 4.09, 24.98], [-9.3, 5.45, 27.01], [-11.84, 6.77, 27.62], [-2.33, 1.35, 7.44], [-4.65, 2.69, 8.04], [-4.65, 0.0, 9.99], [-2.33, 1.34, 11.82], [-4.65, 2.69, 12.75], [-2.33, 1.34, 14.72], [-4.65, 2.69, 15.65], [-4.65, 0.0, 17.5], [-2.33, 1.34, 19.36], [-4.65, 2.69, 20.28], [-2.33, 1.34, 22.26], [-4.66, 2.67, 23.17], [-4.53, 0.02, 25.11], [-2.29, 1.33, 27.05], [-4.53, 2.69, 28.09], [-4.65, 5.38, 7.44], [-6.98, 6.72, 8.04], [-6.97, 4.03, 9.99], [-4.65, 5.37, 11.82], [-6.98, 6.71, 12.75], [-4.65, 5.37, 14.72], [-6.98, 6.71, 15.65], [-6.98, 4.03, 17.5], [-4.65, 5.37, 19.36], [-6.98, 6.71, 20.28], [-4.65, 5.37, 22.26], [-6.97, 6.72, 23.19], [-6.92, 4.01, 25.08], [-4.49, 5.26, 26.75], [-6.7, 6.67, 27.48], [-11.63, 1.35, 7.44], [-0.0, 2.69, 8.04], [-13.95, 0.0, 9.99], [-11.63, 1.34, 11.82], [0.0, 2.69, 12.75], [-11.63, 1.34, 14.72], [0.0, 2.69, 15.65], [0.0, 0.0, 17.5], [-11.63, 1.34, 19.36], [0.0, 2.69, 20.28], [-11.63, 1.34, 22.26], [-0.0, 2.68, 23.14], [-0.13, 8.04, 25.03], [-11.68, 1.32, 26.52], [-13.85, 2.73, 27.72], [-0.0, 5.38, 7.44], [-2.33, 6.72, 8.04], [-2.32, 4.03, 9.99], [-13.96, 5.37, 11.82], [-2.33, 6.71, 12.75], [-13.96, 5.37, 14.72], [-2.33, 6.71, 15.65], [-2.33, 4.03, 17.5], [-13.96, 5.37, 19.36], [-2.33, 6.71, 20.28], [-13.96, 5.37, 22.26], [-2.34, 6.71, 23.14], [-2.29, 3.94, 25.03], [-0.12, 5.38, 26.78], [-2.35, 6.71, 27.96], [-1.19, 4.83, 52.49], [-10.21, 1.01, 53.04], [-3.59, 5.27, 51.84], [-9.42, 7.05, 51.35], [-7.18, 5.07, 51.29], [-0.76, 6.81, 50.59], [-12.48, 7.15, 49.86], [-6.32, 1.1, 49.08], [-4.12, 7.13, 49.04], [-9.86, 5.05, 48.64], [-2.17, 5.1, 48.06], [-12.4, 5.11, 47.68], [-8.73, 7.09, 46.81], [-5.01, 7.1, 46.42], [-11.29, 7.12, 45.83], [-3.09, 1.06, 45.51], [-0.87, 7.11, 45.39], [-8.63, 1.03, 44.67], [-6.44, 5.13, 43.8], [-0.24, 7.11, 43.08], [-11.97, 5.09, 42.97], [-3.78, 7.09, 42.65], [-10.06, 7.11, 42.06], [-6.34, 7.12, 41.67], [-2.67, 5.08, 40.8], [-12.9, 1.06, 40.41], [-5.23, 5.11, 39.82], [-10.99, 7.1, 39.5], [-8.77, 5.1, 39.38], [-2.57, 7.07, 38.66], [-0.38, 7.14, 37.79], [-8.14, 1.07, 37.08], [-5.91, 7.1, 36.96], [-11.67, 5.07, 36.64], [-4.0, 5.09, 36.05], [-0.27, 5.11, 35.66], [-10.51, 7.04, 34.86], [-6.77, 7.08, 34.38], [-13.08, 7.17, 33.86], [-4.92, 1.08, 33.47], [-2.66, 7.07, 32.91], [-10.28, 1.12, 32.74], [-8.47, 5.68, 31.77], [-1.56, 7.07, 30.75], [-13.38, 5.12, 31.45], [-6.25, 6.55, 30.02], [-11.84, 7.16, 30.15], [-8.83, 7.59, 29.67], [-1.19, 0.8, 52.49], [-10.21, 5.04, 53.04], [-3.59, 1.24, 51.84], [-9.42, 3.02, 51.35], [-7.18, 1.04, 51.29], [-0.76, 2.78, 50.59], [-12.48, 3.12, 49.86], [-6.32, 5.13, 49.08], [-4.12, 3.11, 49.04], [-9.86, 1.02, 48.64], [-2.17, 1.08, 48.06], [-12.4, 1.08, 47.68], [-8.73, 3.06, 46.81], [-5.01, 3.07, 46.42], [-11.29, 3.1, 45.83], [-3.09, 5.09, 45.51], [-0.87, 3.08, 45.39], [-8.63, 5.06, 44.67], [-6.44, 1.1, 43.8], [-0.24, 3.08, 43.08], [-11.97, 1.06, 42.97], [-3.78, 3.06, 42.65], [-10.06, 3.08, 42.06], [-6.34, 3.09, 41.67], [-2.67, 1.05, 40.8], [-12.9, 5.09, 40.41], [-5.23, 1.08, 39.82], [-10.99, 3.07, 39.5], [-8.77, 1.07, 39.38], [-2.57, 3.04, 38.66], [-0.38, 3.12, 37.79], [-8.14, 5.09, 37.08], [-5.91, 3.07, 36.96], [-11.67, 1.05, 36.64], [-4.0, 1.06, 36.05], [-0.27, 1.08, 35.66], [-10.37, 3.0, 34.94], [-6.82, 3.07, 34.38], [-12.98, 3.09, 33.89], [-4.82, 5.04, 33.45], [-2.59, 3.05, 33.46], [-10.48, 4.95, 32.81], [-8.18, 1.5, 31.63], [-1.67, 3.08, 31.26], [-13.35, 1.2, 31.46], [-5.09, 2.84, 30.66], [-12.28, 3.13, 29.81], [-7.4, 3.88, 29.87]], "relaxed_positions_A": [[-6.98, 1.35, 7.44], [-9.3, 2.69, 8.04], [-9.3, 0.0, 9.99], [-6.98, 1.34, 11.82], [-9.3, 2.69, 12.75], [-6.98, 1.34, 14.72], [-9.3, 2.69, 15.65], [-9.3, 0.0, 17.5], [-6.98, 1.34, 19.36], [-9.3, 2.69, 20.28], [-6.98, 1.34, 22.26], [-9.3, 2.7, 23.21], [-9.31, 8.06, 24.99], [-7.09, 1.4, 27.21], [-9.55, 2.76, 27.47], [-9.31, 5.38, 7.44], [-11.63, 6.72, 8.04], [-11.63, 4.03, 9.99], [-9.3, 5.37, 11.82], [-11.63, 6.71, 12.75], [-9.3, 5.37, 14.72], [-11.63, 6.71, 15.65], [-11.63, 4.03, 17.5], [-9.3, 5.37, 19.36], [-11.63, 6.71, 20.28], [-9.3, 5.37, 22.26], [-11.63, 6.72, 23.17], [-11.73, 4.08, 24.98], [-9.29, 5.5, 27.05], [-11.84, 6.77, 27.7], [-2.33, 1.35, 7.44], [-4.65, 2.69, 8.04], [-4.65, 0.0, 9.99], [-2.33, 1.34, 11.82], [-4.65, 2.69, 12.75], [-2.33, 1.34, 14.72], [-4.65, 2.69, 15.65], [-4.65, 0.0, 17.5], [-2.33, 1.34, 19.36], [-4.65, 2.69, 20.28], [-2.33, 1.34, 22.26], [-4.66, 2.66, 23.2], [-4.49, -0.02, 25.07], [-2.33, 1.32, 27.1], [-4.54, 2.69, 28.18], [-4.65, 5.38, 7.44], [-6.98, 6.72, 8.04], [-6.97, 4.03, 9.99], [-4.65, 5.37, 11.82], [-6.98, 6.71, 12.75], [-4.65, 5.37, 14.72], [-6.98, 6.71, 15.65], [-6.98, 4.03, 17.5], [-4.65, 5.37, 19.36], [-6.98, 6.71, 20.28], [-4.65, 5.37, 22.26], [-6.96, 6.72, 23.22], [-6.93, 4.03, 25.04], [-4.49, 5.21, 26.77], [-6.67, 6.63, 27.44], [-11.63, 1.35, 7.44], [-0.0, 2.69, 8.04], [-13.95, 0.0, 9.99], [-11.63, 1.34, 11.82], [0.0, 2.69, 12.75], [-11.63, 1.34, 14.72], [0.0, 2.69, 15.65], [0.0, 0.0, 17.5], [-11.63, 1.34, 19.36], [0.0, 2.69, 20.28], [-11.63, 1.34, 22.26], [-0.0, 2.67, 23.16], [-0.11, 8.04, 25.04], [-11.67, 1.32, 26.62], [-13.9, 2.72, 27.71], [-0.0, 5.38, 7.44], [-2.33, 6.72, 8.04], [-2.32, 4.03, 9.99], [-13.96, 5.37, 11.82], [-2.33, 6.71, 12.75], [-13.96, 5.37, 14.72], [-2.33, 6.71, 15.65], [-2.33, 4.03, 17.5], [-13.96, 5.37, 19.36], [-2.33, 6.71, 20.28], [-13.96, 5.37, 22.26], [-2.33, 6.7, 23.15], [-2.29, 3.94, 25.02], [-0.11, 5.38, 26.82], [-2.36, 6.68, 27.94], [-1.13, 4.83, 52.51], [-10.14, 1.01, 53.06], [-3.53, 5.27, 51.85], [-9.35, 7.05, 51.37], [-7.11, 5.07, 51.31], [-0.69, 6.81, 50.61], [-12.41, 7.15, 49.88], [-6.25, 1.1, 49.1], [-4.05, 7.14, 49.06], [-9.79, 5.05, 48.66], [-2.11, 5.11, 48.08], [-12.33, 5.11, 47.7], [-8.67, 7.09, 46.83], [-4.94, 7.11, 46.44], [-11.22, 7.13, 45.85], [-3.03, 1.06, 45.53], [-0.81, 7.11, 45.41], [-8.56, 1.03, 44.69], [-6.37, 5.13, 43.82], [-0.18, 7.11, 43.1], [-11.91, 5.09, 42.99], [-3.71, 7.09, 42.67], [-9.99, 7.11, 42.08], [-6.27, 7.12, 41.69], [-2.61, 5.08, 40.82], [-12.83, 1.06, 40.43], [-5.16, 5.11, 39.84], [-10.92, 7.11, 39.52], [-8.7, 5.1, 39.4], [-2.5, 7.08, 38.68], [-0.31, 7.15, 37.81], [-8.07, 1.07, 37.1], [-5.84, 7.1, 36.98], [-11.61, 5.08, 36.66], [-3.93, 5.1, 36.07], [-0.21, 5.11, 35.68], [-10.46, 7.02, 34.85], [-6.74, 7.09, 34.41], [-13.04, 7.16, 33.89], [-4.87, 1.09, 33.48], [-2.61, 7.08, 33.01], [-10.24, 1.13, 32.73], [-8.41, 5.72, 31.83], [-1.64, 7.09, 30.79], [-13.48, 5.12, 31.43], [-6.24, 6.6, 30.02], [-11.91, 7.13, 30.22], [-8.68, 7.8, 29.52], [-1.13, 0.8, 52.51], [-10.14, 5.04, 53.06], [-3.53, 1.24, 51.85], [-9.35, 3.02, 51.37], [-7.11, 1.04, 51.31], [-0.69, 2.78, 50.61], [-12.41, 3.12, 49.88], [-6.25, 5.13, 49.1], [-4.05, 3.11, 49.06], [-9.79, 1.02, 48.66], [-2.11, 1.08, 48.08], [-12.33, 1.08, 47.7], [-8.67, 3.07, 46.83], [-4.94, 3.08, 46.44], [-11.22, 3.1, 45.85], [-3.03, 5.09, 45.53], [-0.81, 3.09, 45.41], [-8.56, 5.06, 44.69], [-6.37, 1.1, 43.82], [-0.18, 3.08, 43.1], [-11.91, 1.06, 42.99], [-3.71, 3.06, 42.67], [-9.99, 3.08, 42.08], [-6.27, 3.1, 41.69], [-2.61, 1.05, 40.82], [-12.83, 5.09, 40.43], [-5.16, 1.08, 39.84], [-10.92, 3.08, 39.52], [-8.7, 1.07, 39.4], [-2.5, 3.05, 38.68], [-0.31, 3.12, 37.81], [-8.07, 5.1, 37.1], [-5.84, 3.07, 36.98], [-11.61, 1.05, 36.66], [-3.93, 1.07, 36.07], [-0.21, 1.08, 35.68], [-10.33, 3.0, 34.9], [-6.76, 3.08, 34.4], [-12.96, 3.08, 33.91], [-4.8, 5.04, 33.45], [-2.58, 3.05, 33.48], [-10.45, 4.96, 32.81], [-8.12, 1.58, 31.7], [-1.75, 3.05, 31.25], [-13.43, 1.17, 31.45], [-5.19, 2.91, 30.74], [-12.36, 3.11, 29.82], [-7.49, 3.98, 29.9]], "largest_force_eV_per_A": 0.037}, "notes_on_the_results": {"warnings": ["Alone, the slab of BiSe₂ has rearranged, moving an atom of Se by 3.8 Å. Its bare levels are that slab's, and the work is measured against it.", "The joined cell is the search's own, and wasn't started again from the lower bare film, so it may not be the lowest. A lower one would have a higher work, and could have another line-up and dipole.", "The comparison with measurements had each search's own bare slabs and joined cell, so it doesn't test a work that is found this way.", "The comparison with measurements had no search of the whole zone, and took every spin–orbit shift from r²SCAN, so it doesn't test how the edges of BiSe₂ are found here."], "why_null": "Values of valence_offset_eV, conduction_offset_eV, interface_dipole_eV and alignment that aren't known to be sound are left out."}, "run_times": ["structure search with the learned potential PET-MAD and D3 (186 atoms): 400 s on 16 vCPUs (AMD EPYC).", "r²SCAN+rVV10 potentials and edges of a bulk crystal in our DFT code, 2 runs (5 to 12 atoms): 6 to 14 s each on 16 vCPUs (AMD EPYC, Intel Xeon).", "HSE06 band edges of a bulk crystal in our DFT code, 2 runs (5 to 12 atoms): 7 to 15 s each on 16 vCPUs (AMD EPYC).", "r²SCAN+rVV10 relaxation of a slab in our DFT code, 3 runs (90 to 186 atoms): 208 to 1,104 s each on 16 vCPUs (AMD EPYC).", "r²SCAN+rVV10 single point of a slab in our DFT code, 3 runs (90 to 186 atoms): 94 to 729 s each on 16 vCPUs (AMD EPYC, Intel Xeon).", "r²SCAN+rVV10 relaxation of the film that starts from the table's slab in our DFT code (96 atoms): 150 s on 16 vCPUs (Intel Xeon).", "r²SCAN+rVV10 single point of the film that starts from the table's slab in our DFT code (96 atoms): 141 s on 16 vCPUs (Intel Xeon).", "HSE06 band edges of CaMg₂Sb₂, at listed points and over the zone, in our DFT code (5 atoms): 18 s on 16 vCPUs (AMD EPYC).", "HSE06 band edges of BiSe₂, at listed points and over the zone, in our DFT code (12 atoms): 23 s on 16 vCPUs (AMD EPYC).", "HSE06 band edges of BiSe₂ over the zone, without and with spin–orbit coupling, each started from r²SCAN, in our DFT code (12 atoms): 514 s on 16 vCPUs (Intel Xeon)."]}